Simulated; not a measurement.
{"formula": "YPdCu4", "space_group": "P-6m2", "property": "plasma frequency and Fermi velocity", "method": {"name": "r²SCAN", "program": "The DFT code and BoltzTraP2 26.3.1", "known_error": "In our tests on 28 metals, its plasma frequencies missed the measured ones by 13% in the median and were mostly too high, most of all in the magnets Fe and FeSn, at 1.7 and 2.6 times the measured."}, "notes": ["BoltzTraP2 interpolated the bands from 1120 irreducible k-points. The sums over the Fermi surface are at 300 K, without spin–orbit coupling. The plasma frequency is Drude's, unscreened. All electrons are taken to have one mean free path λ, which isn't calculated. Correlations that make electrons heavier are left out."], "values": {"plasma_frequency_eV": 5.14, "rms_fermi_velocity_1e5_m_per_s": 5.29, "resistivity_times_mean_free_path_1e-16_ohm_m2": 11.2, "lowest_plasma_frequency_eV": 4.28, "highest_plasma_frequency_eV": 6.52, "resistivity_times_mean_free_path_along_best_axis_1e-16_ohm_m2": 7.85, "resistivity_times_mean_free_path_along_worst_axis_1e-16_ohm_m2": 14.3}, "structure": {"cell": {"a": 5.023, "c": 4.17}, "sites": [["Y", "1a", 0, 0, 0], ["Pd", "1c", "1/3", "2/3", 0], ["Cu", "1e", "2/3", "1/3", 0], ["Cu", "3k", 0.5033, 0.4967, 0.5]], "relaxed_in": "r²SCAN", "starting_structure": "a guess, made by putting other elements into another crystal's structure, and relaxing or resizing it with learned potentials"}, "ground_state": {"method": "r²SCAN", "program": "dft", "energy_above_hull_meV_per_atom": 28, "magnetic_order": "none"}, "notes_on_the_results": {"notes": ["The plasma frequency is 4.28 eV in the ab plane and 6.52 along c, with a root mean square of 5.14. On their own k-mesh, these sums have 0.55 states per eV and atom at the Fermi level.", "The resistivity times λ is 14.3 × 10⁻¹⁶ Ω m² in the ab plane and 7.85 along c, with a harmonic mean of 11.2.", "The remaining notes are on the crystal's structure and ground state.", "The crystal lies 28 meV per atom above another structure of this formula, one built by analogy with a form of TbPdCu₄, in space group F-43m."]}, "run_times": {"this_property": ["r²SCAN single point with band energies, 5 runs (6 atoms, 640 k-points): from 14 s (bands at 72 k-points) to 30 s (bands at 320 k-points) on 4 vCPUs (AMD EPYC), summing to 2.0 min.", "r²SCAN single point with band energies, 2 runs (6 atoms, 640 k-points): 7 s (bands at 444 k-points) and 11 s (bands at 1,120 k-points) on 16 vCPUs (AMD EPYC).", "BoltzTraP2, band interpolation and Boltzmann transport, 4 runs (6 atoms, 6 bands): from 8 s (72 irreducible k-points) to 19 s (1,120 irreducible k-points) on 4 vCPUs (AMD EPYC), summing to 50 s.", "Together these used 16 vCPU-minutes."]}}